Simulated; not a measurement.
{"reaction": "SiH2Cl2 + NH2 → SiHCl2 + NH3", "what": "Abstraction in the gas: NH2 takes H from Si.", "about": "One reaction of two uncharged molecules in the gas. The first is a precursor for atomic layer or chemical vapour deposition, a fragment of one or the product of its earlier exchanges, and the other a co-reactant, etchant, by-product or radical that it may meet. Such reactions run where doses overlap, and are only analogues of those on a surface. The reaction was listed by rule, so the same pair may react faster in another way, and its molecules may never have been made. Each is taken as a monomer, though some, such as BH3 and many of Al's, dimerise. Formulas show which atoms are joined, and no multiple bonds.", "method": {"program": "PySCF 2.15.1, in Gaussian basis sets with density fitting. Elements beyond Kr have scalar-relativistic core potentials, and lighter ones no relativity.", "search": "The learned potential OrbMol-v2 searched each molecule's shapes, conformers and spins. It sought the path from random guesses with the bonds half made, and by drawing the free molecules together, and followed each saddle down on both sides. Isomers of one complex are taken to interconvert freely.", "structures": "The lowest few forms of each molecule and the lowest path's saddles were relaxed in ωB97X-D3(BJ), in def2-TZVP with def2-SVP on C and H. So were that path's intermediates, and the reactants' complex and the deepest one where the potential binds them by over 34 kJ/mol, in one whole spin. That functional also gave the harmonic vibrations (by finite differences), the dipoles, the Mayer bond orders and the Hirshfeld charges, whose free atoms are spherical, spin-restricted Hartree–Fock ones.", "energies": "Single points on those structures in def2-TZVPD, with no counterpoise correction. ωB97M-V is the main method, and each molecule has the spin that is lowest in it. Open shells are unrestricted, and so is a singlet saddle, pair's complex or molecule with a partly filled d shell, where ωB97X-D3(BJ) finds that lower. Those states were tested for stability only in that functional, from which the others start. The d⁰ molecules of Cr, Ru and Os were tested too, unless a doubt says otherwise, but are taken as open shells only where all four functionals prefer that by 8 kJ/mol or more, since exact exchange favours it. Other singlet molecules are restricted and untested. r²SCAN has no exact exchange, and usually puts barriers too low. Spin–orbit coupling is left out, but for the levels of free O, OH and halogen atoms, which are from separate first-order PBE0 runs in our DFT code.", "CCSD(T)": "On restricted Hartree–Fock orbitals with a frozen core, in def2-TZVPP, plus MP2's change on going to def2-QZVPP. It isn't extrapolated to a complete basis. Transition metals' outer s and p shells, and the d shells of Ga to Br and In to I, are correlated in these valence bases with no counterpoise correction, which overbinds their saddles and complexes (by up to 26 kJ/mol, or 39%, in a few tests in MP2).", "thermal_terms": "Ideal gases at 1 bar, of rigid rotors with unscaled harmonic vibrations, each in one conformer. The entropy of modes under about 100 cm⁻¹ is damped by Grimme's formula. All the methods share these terms.", "rates": "Transition-state theory from the free reactants over each saddle, with Eckart's tunnelling. That is in series with their meeting, as hard spheres 5 Å across, and with the products' parting, by detailed balance with such a meeting (or for a single product, with its falling apart at kT/h). They're forward rates, in the limit of high pressure, with any complex in a steady state. An error of 10 kJ/mol changes one eightfold at 300 °C. The shared entropies' error can be tenfold too, and isn't in the spread."}, "known_errors": ["Against measurements on small molecules, ωB97M-V missed three of our five marks. Its reaction enthalpies are off by 7 kJ/mol on average (8%) in 27 cases with no transition metal, which passed, and by 20 (24%) in 14 with one, which missed. Its 16 rates of abstraction are off threefold on average, which passed. Its 12 other rates are off twentyfold, and their changes between like cases by 106%, which missed. The worst are its only two of transition metals: Ti(NMe2)4 with NH3 is ten million times too slow, for no known reason, and Fe(CO)4 with H2, which changes spin, 20,000 times too fast. Its 20 activation energies are off by 7 kJ/mol (42%), which missed. In that order CCSD(T), which lacks that Ti case, is off by 6%, 16%, elevenfold, eightfold and 21%. Four more cases have no calculated rate. Nearly all the rates are of silanes and germanes, and none is of Mo, W, Ru, Rh or Ir, nor of an exchange between centres, a silylation, an addition to an oxo or a transfer of O.", "In 47 random cases with a rate, most of them small, a separate search from other random starts gave one over ten times higher in 1 (2%), by 300,000 times, and over ten times lower in 2.", "DFT refines only the potential's lowest saddle for a stage, unless that fails. "], "molecules": {"SiH2Cl2": {"spin": "singlet", "reacting_bonds": ["Si–H 1.47 Å, order 0.94"], "charges_e": ["Si +0.35"], "dipole_D": 1.23, "symmetry_number": 2}, "NH2": {"spin": "doublet", "dipole_D": 1.95, "symmetry_number": 2}, "SiHCl2": {"spin": "doublet", "dipole_D": 1.08, "symmetry_number": 1}, "NH3": {"spin": "singlet", "reacting_bonds": ["N–H 1.01 Å, order 1.00"], "charges_e": ["N -0.33"], "dipole_D": 1.7, "symmetry_number": 3}}, "reaction_enthalpy_at_298_K_kJ_mol": {"ωB97M-V": -61.2, "PW6B95-D3(BJ)": -68.9, "PBE0-D3(BJ)": -71.3, "r²SCAN-D4": -65.9, "CCSD(T)": -60.3, "range": "11.0 kJ/mol, 17% of their mean size", "signs": "agree"}, "of_which_zero_point_kJ_mol": 15.0, "reaction_entropy_at_298_K_J_mol_K": 7.5, "ωB97M-V_reaction_free_energy_at_1_bar_kJ_mol": {"100 °C": -64.0, "200 °C": -64.6, "300 °C": -65.1, "400 °C": -65.6}, "paths": [{"whole_spin": "doublet", "tries": 312, "path": "The lowest found. A lower one may exist.", "stages": [{"saddle_between": "the reactants' complex and the products' complex, by descents in DFT", "imaginary_mode_cm-1": "999i", "enthalpy_over_the_free_reactants_at_298_K_kJ_mol": {"ωB97M-V": 15.1, "PW6B95-D3(BJ)": 5.7, "PBE0-D3(BJ)": -1.6, "r²SCAN-D4": -3.2, "CCSD(T)": 20.2, "range": "23.4 kJ/mol, 255% of their mean size", "signs": "differ"}, "of_which_zero_point_kJ_mol": 1.6, "entropy_at_298_K_J_mol_K": -124.1, "parting": ["Si–H 1.59 Å, order 0.72"], "forming": ["N–H 1.47 Å, order 0.29"], "other_bonds_between_the_two": ["Si–N 3.01 Å, order 0.14"], "charge_on_the_first_reactants_atoms_e": 0.02, "spin_on_them": 0.32, "structure_Å": "Cl 0.00 0.00 0.00; Si 0.98 1.27 -1.27; H 2.32 0.71 -1.54; H 0.98 2.71 -0.61; Cl -0.04 1.39 -3.03; N 0.45 3.96 -0.04; H -0.16 3.53 0.66; H -0.19 4.19 -0.81"}]}], "rates": {"°C": [100, 200, 300, 400], "log10_rate_constant_cm3_per_molecule_and_s": {"ωB97M-V": [-14.8, -14.4, -14.0, -13.8], "PW6B95-D3(BJ)": [-13.6, -13.4, -13.2, -13.1], "PBE0-D3(BJ)": [-12.8, -12.7, -12.7, -12.6], "r²SCAN-D4": [-12.5, -12.5, -12.5, -12.4], "CCSD(T)": [-15.5, -14.9, -14.5, -14.2], "range": [3.0, 2.4, 2.0, 1.8]}, "ωB97M-V_log10_chance_per_collision": [-5.6, -5.2, -4.9, -4.7], "ωB97M-V_limited_at_300_°C_by": "a saddle", "ωB97M-V_tunnelling_factor_at_the_highest_saddle": [1.9, 1.5, 1.3, 1.2]}, "run_times": ["search over shapes, conformers and spins, with the learned potential OrbMol-v2, 4 runs (3 to 5 atoms): 9 to 14 s each on 4 vCPUs (AMD EPYC, Intel Xeon).", "ωB97X-D3(BJ) relaxations and vibrations, and single points in four functionals, in PySCF, 4 runs (3 to 5 atoms): 12 to 81 s each on 4 vCPUs (AMD EPYC).", "search for a reaction's path, with the learned potential OrbMol-v2, 2 runs (8 atoms): 122 to 225 s each on 16 vCPUs (AMD EPYC).", "ωB97X-D3(BJ) saddle search and vibrations, and single points in four functionals, in PySCF (8 atoms): 430 s on 8 vCPUs (AMD EPYC).", "CCSD(T) in a triple-zeta basis, and MP2 in that and a quadruple-zeta one, in PySCF (8 atoms): 517 s on 8 vCPUs (AMD EPYC).", "CCSD(T) in a triple-zeta basis, and MP2 in that and a quadruple-zeta one, in PySCF, 4 runs (3 to 5 atoms): 8 to 118 s each on 4 vCPUs (AMD EPYC)."]}